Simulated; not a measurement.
{"reaction": "W(OH)3Br2 + H2O → W(OH)4Br + HBr", "what": "Protolysis in the gas: the OH of H2O takes the place of Br on W, and that leaves with its H.", "about": "One reaction of two uncharged molecules in the gas. The first is a precursor for atomic layer or chemical vapour deposition, a fragment of one or the product of its earlier exchanges, and the other a co-reactant, etchant, by-product or radical that it may meet. Such reactions run where doses overlap, and are only analogues of those on a surface. The reaction was listed by rule, so the same pair may react faster in another way, and its molecules may never have been made. Each is taken as a monomer, though some, such as BH3 and many of Al's, dimerise. Formulas show which atoms are joined, and no multiple bonds.", "method": {"program": "PySCF 2.15.1, in Gaussian basis sets with density fitting. Elements beyond Kr have scalar-relativistic core potentials, and lighter ones no relativity.", "search": "The learned potential OrbMol-v2 searched each molecule's shapes, conformers and spins. It sought the path from random guesses with the bonds half made, and by drawing the free molecules together, and followed each saddle down on both sides. Isomers of one complex are taken to interconvert freely.", "structures": "The lowest few forms of each molecule and the lowest path's saddles were relaxed in ωB97X-D3(BJ), in def2-TZVP with def2-SVP on C and H. So were that path's intermediates, and the reactants' complex and the deepest one where the potential binds them by over 34 kJ/mol, in one whole spin. That functional also gave the harmonic vibrations (by finite differences), the dipoles, the Mayer bond orders and the Hirshfeld charges, whose free atoms are spherical, spin-restricted Hartree–Fock ones.", "energies": "Single points on those structures in def2-TZVPD, with no counterpoise correction. ωB97M-V is the main method, and each molecule has the spin that is lowest in it. Open shells are unrestricted, and so is a singlet saddle, pair's complex or molecule with a partly filled d shell, where ωB97X-D3(BJ) finds that lower. Those states were tested for stability only in that functional, from which the others start. The d⁰ molecules of Cr, Ru and Os were tested too, unless a doubt says otherwise, but are taken as open shells only where all four functionals prefer that by 8 kJ/mol or more, since exact exchange favours it. Other singlet molecules are restricted and untested. r²SCAN has no exact exchange, and usually puts barriers too low. Spin–orbit coupling is left out, but for the levels of free O, OH and halogen atoms, which are from separate first-order PBE0 runs in our DFT code.", "CCSD(T)": "On restricted Hartree–Fock orbitals with a frozen core, in def2-TZVPP, plus MP2's change on going to def2-QZVPP. It isn't extrapolated to a complete basis. Transition metals' outer s and p shells, and the d shells of Ga to Br and In to I, are correlated in these valence bases with no counterpoise correction, which overbinds their saddles and complexes (by up to 26 kJ/mol, or 39%, in a few tests in MP2).", "thermal_terms": "Ideal gases at 1 bar, of rigid rotors with unscaled harmonic vibrations, each in one conformer. The entropy of modes under about 100 cm⁻¹ is damped by Grimme's formula. All the methods share these terms.", "rates": "Transition-state theory from the free reactants over each saddle, with Eckart's tunnelling. That is in series with their meeting, as hard spheres 5 Å across, and with the products' parting, by detailed balance with such a meeting (or for a single product, with its falling apart at kT/h). They're forward rates, in the limit of high pressure, with any complex in a steady state. An error of 10 kJ/mol changes one eightfold at 300 °C. The shared entropies' error can be tenfold too, and isn't in the spread."}, "known_errors": ["Against measurements on small molecules, ωB97M-V missed three of our five marks. Its reaction enthalpies are off by 7 kJ/mol on average (8%) in 27 cases with no transition metal, which passed, and by 20 (24%) in 14 with one, which missed. Its 16 rates of abstraction are off threefold on average, which passed. Its 12 other rates are off twentyfold, and their changes between like cases by 106%, which missed. The worst are its only two of transition metals: Ti(NMe2)4 with NH3 is ten million times too slow, for no known reason, and Fe(CO)4 with H2, which changes spin, 20,000 times too fast. Its 20 activation energies are off by 7 kJ/mol (42%), which missed. In that order CCSD(T), which lacks that Ti case, is off by 6%, 16%, elevenfold, eightfold and 21%. Four more cases have no calculated rate. Nearly all the rates are of silanes and germanes, and none is of Mo, W, Ru, Rh or Ir, nor of an exchange between centres, a silylation, an addition to an oxo or a transfer of O.", "In 47 random cases with a rate, most of them small, a separate search from other random starts gave one over ten times higher in 1 (2%), by 300,000 times, and over ten times lower in 2.", "DFT refines only the potential's lowest saddle for a stage, unless that fails. "], "molecules": {"W(OH)3Br2": {"spin": "doublet", "reacting_bonds": ["W–Br 2.56 Å, order 0.79"], "charges_e": ["W +0.69"], "dipole_D": 2.19, "symmetry_number": 1}, "H2O": {"spin": "singlet", "reacting_bonds": ["H–O 0.96 Å, order 1.00"], "dipole_D": 2.05, "symmetry_number": 2}, "W(OH)4Br": {"spin": "doublet", "reacting_bonds": ["W–O 1.89 Å, order 1.15"], "charges_e": ["W +0.76"], "dipole_D": 0.25, "symmetry_number": 1}, "HBr": {"spin": "singlet", "reacting_bonds": ["H–Br 1.42 Å, order 0.99"], "dipole_D": 0.95, "symmetry_number": 1}}, "reaction_enthalpy_at_298_K_kJ_mol": {"ωB97M-V": 9.9, "PW6B95-D3(BJ)": 18.8, "PBE0-D3(BJ)": 19.7, "r²SCAN-D4": 14.4, "CCSD(T)": 15.3, "range": "9.8 kJ/mol, 63% of their mean size", "signs": "agree"}, "of_which_zero_point_kJ_mol": -5.2, "reaction_entropy_at_298_K_J_mol_K": -6.0, "ωB97M-V_reaction_free_energy_at_1_bar_kJ_mol": {"100 °C": 11.8, "200 °C": 11.8, "300 °C": 11.7, "400 °C": 11.4}, "paths": [{"whole_spin": "doublet", "tries": 408, "path": "The lowest found. A lower one may exist.", "stages": [{"saddle_between": "the reactants' complex and an intermediate that of the reacting bonds has only the old H–O and the new W–O, by descents in DFT", "imaginary_mode_cm-1": "26i", "enthalpy_over_the_free_reactants_at_298_K_kJ_mol": {"ωB97M-V": -14.6, "PW6B95-D3(BJ)": -8.6, "PBE0-D3(BJ)": -20.5, "r²SCAN-D4": -28.4, "range": "19.8 kJ/mol, 110% of their mean size", "signs": "agree"}, "of_which_zero_point_kJ_mol": 5.0, "entropy_at_298_K_J_mol_K": -167.1, "parting": ["W–Br 3.77 Å, order 0.11", "H–O 1.04 Å, order 0.76"], "forming": ["W–O 2.15 Å, order 0.48", "H–Br 1.98 Å, order 0.32"], "charge_on_the_first_reactants_atoms_e": -0.14, "spin_on_them": 0.98, "structure_Å": "W 0.00 0.00 0.00; Br -1.92 0.69 -1.31; Br 1.88 -3.21 0.63; O 0.81 -1.10 -1.16; H 1.22 -1.99 -0.79; O 0.77 1.73 0.05; H 0.30 2.44 -0.41; O -1.01 -0.46 1.49; H -0.62 -0.97 2.22; O 1.63 -0.35 1.36; H 1.94 -1.33 1.27; H 2.39 0.24 1.23"}, {"saddle_between": "an intermediate that of the reacting bonds has only the old H–O and the new W–O and the products' complex, by descents in DFT", "imaginary_mode_cm-1": "302i", "enthalpy_over_the_free_reactants_at_298_K_kJ_mol": {"ωB97M-V": -8.0, "PW6B95-D3(BJ)": -2.3, "PBE0-D3(BJ)": -13.8, "r²SCAN-D4": -22.7, "range": "20.4 kJ/mol, 174% of their mean size", "signs": "agree"}, "of_which_zero_point_kJ_mol": -2.5, "entropy_at_298_K_J_mol_K": -157.9, "parting": ["W–Br 3.96 Å, order 0.05", "H–O 1.37 Å, order 0.26"], "forming": ["W–O 2.02 Å, order 0.74", "H–Br 1.57 Å, order 0.72"], "charge_on_the_first_reactants_atoms_e": -0.01, "spin_on_them": 0.97, "structure_Å": "W 0.00 0.00 0.00; Br -1.86 0.88 -1.33; Br 2.18 -3.22 0.76; O 0.60 -1.27 -1.16; H 1.05 -2.11 -0.91; O 0.89 1.67 -0.06; H 0.45 2.37 -0.56; O -1.14 -0.33 1.45; H -0.71 -0.64 2.26; O 1.46 -0.44 1.32; H 1.90 -1.73 1.19; H 2.20 0.19 1.31"}], "lowest_complexes_found": [{"what": "the reactants' complex", "enthalpy_over_the_free_reactants_at_298_K_kJ_mol": {"ωB97M-V": -65.4, "PW6B95-D3(BJ)": -59.8, "PBE0-D3(BJ)": -59.9, "r²SCAN-D4": -64.2, "range": "5.6 kJ/mol, 9% of their mean size", "signs": "agree"}, "entropy_at_298_K_J_mol_K": -138.0, "parting": ["W–Br 2.47 Å, order 0.95", "H–O 0.97 Å, order 0.94"], "forming": ["W–O 2.33 Å, order 0.34", "H–Br 2.75 Å, order 0.03"], "charge_on_the_first_reactants_atoms_e": -0.2, "spin_on_them": 0.98}, {"what": "an intermediate that of the reacting bonds has only the old H–O and the new W–O", "enthalpy_over_the_free_reactants_at_298_K_kJ_mol": {"ωB97M-V": -15.2, "PW6B95-D3(BJ)": -10.3, "PBE0-D3(BJ)": -23.6, "r²SCAN-D4": -32.2, "range": "21.9 kJ/mol, 108% of their mean size", "signs": "agree"}, "entropy_at_298_K_J_mol_K": -149.0, "parting": ["W–Br 3.95 Å, order 0.07", "H–O 1.04 Å, order 0.76"], "forming": ["W–O 2.16 Å, order 0.47", "H–Br 1.99 Å, order 0.32"], "charge_on_the_first_reactants_atoms_e": -0.14, "spin_on_them": 0.98}]}], "rates": {"°C": [100, 200, 300, 400], "log10_rate_constant_cm3_per_molecule_and_s": {"ωB97M-V": [-13.7, -13.8, -13.9, -13.9], "PW6B95-D3(BJ)": [-14.5, -14.5, -14.4, -14.4], "PBE0-D3(BJ)": [-13.1, -13.2, -13.4, -13.5], "r²SCAN-D4": [-12.1, -12.3, -12.6, -12.8], "range": [2.4, 2.2, 1.8, 1.6]}, "ωB97M-V_log10_chance_per_collision": [-4.4, -4.6, -4.7, -4.8], "ωB97M-V_limited_at_300_°C_by": "a saddle", "ωB97M-V_tunnelling_factor_at_the_highest_saddle": [1.0, 1.0, 1.0, 1.0]}, "doubts": ["An open 5d shell has strong spin–orbit coupling, which is left out, and can move these energies by tens of kJ/mol."], "run_times": ["search over shapes, conformers and spins, with the learned potential OrbMol-v2, 4 runs (2 to 10 atoms): 13 to 47 s each on 4 vCPUs (AMD EPYC, Intel Xeon).", "ωB97X-D3(BJ) relaxations and vibrations, and single points in four functionals, in PySCF, 2 runs (9 to 10 atoms): 1,243 to 5,186 s each on 8 vCPUs (Intel Xeon).", "ωB97X-D3(BJ) relaxations and vibrations, and single points in four functionals, in PySCF, 2 runs (2 to 3 atoms): 10 to 18 s each on 4 vCPUs (AMD EPYC).", "search for a reaction's path, with the learned potential OrbMol-v2, 2 runs (12 atoms): 386 to 733 s each on 16 vCPUs (AMD EPYC).", "ωB97X-D3(BJ) saddle search and vibrations, and single points in four functionals, in PySCF, 2 runs (12 atoms): 6,625 to 6,656 s each on 8 vCPUs (AMD EPYC).", "ωB97X-D3(BJ) relaxation of a complex, its vibrations, and single points in four functionals, in PySCF, 2 runs (12 atoms): 2,328 to 2,926 s each on 8 vCPUs (AMD EPYC, Intel Xeon).", "CCSD(T) in a triple-zeta basis, and MP2 in that and a quadruple-zeta one, in PySCF, 2 runs (9 to 10 atoms): 4,430 to 6,664 s each on 32 vCPUs (AMD EPYC, Intel Xeon).", "CCSD(T) in a triple-zeta basis, and MP2 in that and a quadruple-zeta one, in PySCF, 2 runs (2 to 3 atoms): 5 to 6 s each on 4 vCPUs (AMD EPYC)."]}